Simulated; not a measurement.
{"series": "Local modes of Be_Ga–v_As(0) across hosts", "what_changes": "the host", "about": "These values are gathered from the members' own records, and the series may have further members that aren't given here. A pair of members is compared in the methods that have both. The methods disagree on it if two put it in opposite orders, each by more than any stated margin, and it's otherwise too close to tell if one is within that margin. Signs are counted likewise. A percentage is null where the mean size is within the margin. Agreement between methods doesn't show that they're right.", "quantities": [{"quantity": "the harmonic wavenumber of the highest local vibrational mode of the defect's light atoms and their neighbours, in cm⁻¹", "methods_and_checks": ["Plane-wave PAW DFT in VASP, by finite displacements, in cells of 64 to 224 sites. Each method relaxes the defect itself, on one fixed lattice. A mode counts as local only outside the host's phonon bands, so a defect with none may still vibrate faster than one whose mode lies in a gap between them. Another method's value is for the mode that is highest in r²SCAN, though it may not be that method's own highest. It's r²SCAN's value times their ratio, which may be from a smaller cell or fewer k-points. A small v is a vacancy. For modes of heavier atoms, r²SCAN passed a check against 45 measured lines in semiconductors, with none in an oxide. It found no mode for one. Its harmonic values of the rest were 2.0% off on average and 9% at worst, and its changes between defects in one host were 8% off, with the right sign in 269 of the 270 that were over 3%. HSE06 was about 2% off, and PBEsol and RPBE 3 to 4% too low."], "members": [{"member": "In₀.₅Ga₀.₅As, with In and Ga in alternate (001) planes (the real alloy is mostly random)", "note": "In r²SCAN it lies 100% above the host's phonon bands. The light atom with the largest share is Be (93%), which is nearest to As at 2.22 Å and As at 2.24 Å.", "r²SCAN": 535.0, "HSE06": 534.0, "PBEsol": 530.0, "RPBE": 551.0}, {"member": "zinc-blende GaAs", "note": "In r²SCAN it lies 96% above the host's phonon bands. The light atom with the largest share is Be (93%), which is nearest to As at 2.21 Å and As at 2.21 Å.", "r²SCAN": 560.0, "HSE06": 572.0, "PBEsol": 560.0, "RPBE": 588.0}], "agreement": {"margin": 10.0, "all methods": {"on_each_member's_sign": {"agree": 2, "disagree": 0}, "on_each_pair's_order": {"agree": 1, "disagree": 0}}, "HSE06 against r²SCAN": {"on_each_member's_sign": {"agree": 2, "disagree": 0}, "on_each_pair's_order": {"agree": 1, "disagree": 0}, "mean_difference": 5.5, "mean_absolute_difference_as_percent_of_the_mean_size": 1.2, "mean_absolute_difference_in_changes_between_members_as_percent_of_their_mean_size": 52.0}, "PBEsol against r²SCAN": {"on_each_member's_sign": {"agree": 2, "disagree": 0}, "on_each_pair's_order": {"agree": 1, "disagree": 0}, "mean_difference": -2.5, "mean_absolute_difference_as_percent_of_the_mean_size": 0.5, "mean_absolute_difference_in_changes_between_members_as_percent_of_their_mean_size": 20.0}, "RPBE against r²SCAN": {"on_each_member's_sign": {"agree": 2, "disagree": 0}, "on_each_pair's_order": {"agree": 1, "disagree": 0}, "mean_difference": 22.0, "mean_absolute_difference_as_percent_of_the_mean_size": 4.0, "mean_absolute_difference_in_changes_between_members_as_percent_of_their_mean_size": 48.0}}}]}